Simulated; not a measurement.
{"series": "Adsorption of the methylaluminium chlorides on Si(111), with one F on each top Si atom, beyond DFT", "what_changes": "the number of Cl", "about": "These values are gathered from the members' own records, and the series may have further members that aren't given here. A pair of members is compared in the methods that have both. The methods disagree on it if two put it in opposite orders, each by more than any stated margin, and it's otherwise too close to tell if one is within that margin. Signs are counted likewise. A percentage is null where the mean size is within the margin. Agreement between methods doesn't show that they're right.", "quantities": [{"quantity": "adsorption energy, in eV", "methods_and_checks": ["Plane-wave PAW DFT, with one adsorbate in a periodic slab's cell. A learned potential proposed the poses, r²SCAN+rVV10 relaxed the best, and the other functionals took its lowest structure, which they relaxed again on metals and left as it was elsewhere, so another form may be lower in them. Each value is for the lowest structure found in which the adsorbate stays whole, counted from the clean slab and the free adsorbate, and is negative for binding. A member that reacted in every start, or in effect in its lowest structure, is missing. Reactions weren't searched for and no barrier was calculated, so a member with no remark on a lower product may be only metastable too. Members can also differ in their cell, as each one's coverage shows, and unlike surfaces in their slab's thickness and in how fully they're ended. The methods beyond DFT are single points on r²SCAN+rVV10's structures. The RPA takes the whole slab and PBEsol's orbitals, and rSE adds renormalised single excitations. A CCSD(T)-corrected value is RPA+rSE's on the slab, or failing that r²SCAN+rVV10's, plus CCSD(T)'s difference from it on a capped cluster."], "members": [{"member": "AlMe3", "note": "0.9 per nm²; Al partly bonded to the surface's F at 2.37 Å; counted from the monomer, though its vapour can be largely dimers; in r²SCAN+rVV10 its class is unchecked against measurements; in CCSD(T) its class is unchecked against measurements", "CCSD(T)-corrected": -0.35, "RPA+rSE": -0.37, "RPA": -0.27, "r²SCAN+rVV10": -0.38, "rev-vdW-DF2": -0.33, "RPBE-D3": -0.29, "HSE06-D3": -0.43, "ωB97M-V": -0.39}, {"member": "AlMe2Cl", "note": "0.9 per nm²; Al bonded to the surface's F at 2.03 Å; counted from the monomer, though its vapour can be largely dimers; the search also met a lower product of a reaction, at -0.73 eV in r²SCAN+rVV10; in r²SCAN+rVV10 its class is unchecked against measurements; in CCSD(T) its class is unchecked against measurements", "CCSD(T)-corrected": -0.42, "RPA+rSE": -0.47, "RPA": -0.28, "r²SCAN+rVV10": -0.48, "rev-vdW-DF2": -0.39, "RPBE-D3": -0.24, "HSE06-D3": -0.49, "ωB97M-V": -0.51}, {"member": "AlCl3", "note": "0.9 per nm²; Al bonded to the surface's F at 1.98 Å; counted from the monomer, though its vapour can be largely dimers; in r²SCAN+rVV10 its class is unchecked against measurements; in CCSD(T) its class is unchecked against measurements", "CCSD(T)-corrected": -0.56, "RPA+rSE": -0.54, "RPA": -0.42, "r²SCAN+rVV10": -0.59, "rev-vdW-DF2": -0.46, "RPBE-D3": -0.36, "HSE06-D3": -0.64, "ωB97M-V": -0.59}], "agreement": {"margin": 0.05, "all methods": {"on_each_member's_sign": {"agree": 3, "disagree": 0}, "on_each_pair's_order": {"agree": 2, "disagree": 0, "too_close_to_tell": 1}}, "RPA+rSE against CCSD(T)-corrected": {"on_each_member's_sign": {"agree": 3, "disagree": 0}, "on_each_pair's_order": {"agree": 3, "disagree": 0}, "mean_difference": -0.0167, "mean_absolute_difference_as_percent_of_the_mean_size": 6.8, "mean_absolute_difference_in_changes_between_members_as_percent_of_their_mean_size": 33.3}, "RPA against CCSD(T)-corrected": {"on_each_member's_sign": {"agree": 3, "disagree": 0}, "on_each_pair's_order": {"agree": 2, "disagree": 0, "too_close_to_tell": 1}, "mean_difference": 0.12, "mean_absolute_difference_as_percent_of_the_mean_size": 27.1, "mean_absolute_difference_in_changes_between_members_as_percent_of_their_mean_size": 28.6}, "r²SCAN+rVV10 against CCSD(T)-corrected": {"on_each_member's_sign": {"agree": 3, "disagree": 0}, "on_each_pair's_order": {"agree": 3, "disagree": 0}, "mean_difference": -0.04, "mean_absolute_difference_as_percent_of_the_mean_size": 9.0, "mean_absolute_difference_in_changes_between_members_as_percent_of_their_mean_size": 14.3}, "rev-vdW-DF2 against CCSD(T)-corrected": {"on_each_member's_sign": {"agree": 3, "disagree": 0}, "on_each_pair's_order": {"agree": 3, "disagree": 0}, "mean_difference": 0.05, "mean_absolute_difference_as_percent_of_the_mean_size": 11.3, "mean_absolute_difference_in_changes_between_members_as_percent_of_their_mean_size": 38.1}, "RPBE-D3 against CCSD(T)-corrected": {"on_each_member's_sign": {"agree": 3, "disagree": 0}, "on_each_pair's_order": {"agree": 2, "disagree": 0, "too_close_to_tell": 1}, "mean_difference": 0.147, "mean_absolute_difference_as_percent_of_the_mean_size": 33.1, "mean_absolute_difference_in_changes_between_members_as_percent_of_their_mean_size": 66.7}, "HSE06-D3 against CCSD(T)-corrected": {"on_each_member's_sign": {"agree": 3, "disagree": 0}, "on_each_pair's_order": {"agree": 3, "disagree": 0}, "mean_difference": -0.0767, "mean_absolute_difference_as_percent_of_the_mean_size": 17.3, "mean_absolute_difference_in_changes_between_members_as_percent_of_their_mean_size": 4.8}, "ωB97M-V against CCSD(T)-corrected": {"on_each_member's_sign": {"agree": 3, "disagree": 0}, "on_each_pair's_order": {"agree": 3, "disagree": 0}, "mean_difference": -0.0533, "mean_absolute_difference_as_percent_of_the_mean_size": 12.0, "mean_absolute_difference_in_changes_between_members_as_percent_of_their_mean_size": 28.6}}}]}